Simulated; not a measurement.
{"material": "R-3m CdCl₂(0001) on P-6m2 InSe(0001)", "family": "junctions of semiconductors and insulators", "design": {"substrate": "InSe P-6m2", "film": "CdCl2", "fit": 1}, "method": "One abrupt interface between two stoichiometric slabs in vacuum, at 0 K, with the film strained to the substrate. Indices are on the axes of each space group's standard setting. Each crystal was relaxed beforehand in r²SCAN+rVV10 in VASP. The learned potential PET-MAD ranked its faces and endings, and with D3 chose the arrangement, and but for magnetic metals and some other magnets set the film's thinning and inner displacements and each slab's far face, which DFT holds as they are. r²SCAN+rVV10 in our DFT code (PAW, 480 eV, dipole correction) relaxed up to 6 Å on each side of the interface, and the same atoms of each slab alone, for up to three pairs of endings. The values are those of the pair with the highest work of separation less the cost of its two cuts, which is the potential's less what the bare slabs gain in DFT. Band edges are those of the unstrained bulk crystals in HSE06, plus any spin–orbit shift from r²SCAN in VASP, lined up by the atoms' potentials in each slab's middle, and followed to the interface along any field there.", "check_against_measurements": {"summary": "The valence offsets were compared with published measurements on 103 pairs, whatever face was measured, and the conduction offsets on 40, many of them derived from measured gaps. They were 0.91 and 0.93 eV off (root mean square). Half of the valence offsets were within 0.38 eV, but 19 missed by over 1 eV, and the worst by 3.9 eV. Sorted afterwards, those with a face that is said to be made neutral by a partly filled plane, or with a warning of a field, did no better than predicting no change, and those with a gap of over 6 eV were about 1.2 eV off. The work and the dipole are unchecked. About a fifth of the library was added after this comparison: most of its magnets, ordered alloys and semimetals, every crystal of over 24 atoms, and those with Pr, Nd or a noble gas.", "properties": {"valence offset": {"bar": "missed, with a mean error in a change of 0.92 eV, against a bar of 0.35 and 1.76 for predicting no change", "least_change_taken_as_resolved": "0.95 eV"}, "conduction offset": {"bar": "missed, with a mean error in a change of 0.70 eV, against a bar of 0.35 and 1.42 for predicting no change", "least_change_taken_as_resolved": "0.95 eV"}}}, "known_limit": "Our DFT code often warns that a k-mesh, which is shifted off Γ, lacks the crystal's symmetry. For 107 bulk crystals with that warning, the HSE06 gaps were within 0.1 eV of VASP's. Its effect on the slabs is untested.", "warnings": ["Nothing tests how far the two crystals would react in time, or whether this interface could be grown. Other faces, endings or oxygen contents can give very different values."], "substrate": {"formula": "InSe", "space_group": "P-6m2", "lattice_lengths_A": [4.026, 4.026, 16.891], "face": "(0001)", "cells_in_the_ending": 1, "outer_planes_before_relaxing": "Se, In at 1.3 Å", "on_the_relaxed_bare_face": "each element's outermost atom lies at a depth of 0.0 Å for Se and 1.3 Å for In", "hse06_gap_eV": 1.1, "r2scan_rvv10_gap_without_spin_orbit_coupling_eV": 0.79, "spin_orbit_coupling_included": true, "bare_ionisation_energy_eV": 5.66, "bare_electron_affinity_eV": 4.56}, "film": {"formula": "CdCl2", "space_group": "R-3m", "lattice_lengths_A": [3.84, 3.84, 17.376], "face": "(0001)", "cells_in_the_ending": 1, "outer_planes_before_relaxing": "Cl, Cd at 1.4 Å, Cl at 2.9 Å", "on_the_relaxed_bare_face": "each element's outermost atom lies at a depth of 0.0 Å for Cl and 1.3 Å for Cd", "note": "The lattice lengths are the unstrained crystal's, and the bare levels the strained film's.", "hse06_gap_eV": 4.86, "r2scan_rvv10_gap_without_spin_orbit_coupling_eV": 4.06, "spin_orbit_coupling_included": true, "bare_ionisation_energy_eV": 8.74, "bare_electron_affinity_eV": 3.87}, "fit": "1 cell of CdCl₂(0001) on 1 of InSe(0001), with [11-20] along [11-20], in 14.0 Å² and 28 atoms; the film is strained by +4.8% and +4.8% in the plane and −5.1% along its normal", "values": {"valence_offset_eV": -3.07, "conduction_offset_eV": 0.69, "work_of_separation_J_per_m2": 0.23, "shortest_distance_across_A": 3.81, "interface_dipole_eV": 0.01, "alignment": "straddling (type I), with the lower conduction edge in InSe and the higher valence edge in InSe"}, "standard_errors": {}, "definitions": {"valence_offset_eV": "The film's valence edge less the substrate's.", "conduction_offset_eV": "The film's conduction edge less the substrate's.", "work_of_separation_J_per_m2": "The energy to part the interface into two relaxed slabs, with the film still strained.", "shortest_distance_across_A": "The shortest distance between an atom of the substrate and one of the film.", "interface_dipole_eV": "How far joining raises the film's levels against the substrate's, from where a common vacuum level puts them."}, "search": ["the learned potential PET-MAD, with D3's dispersion, relaxed 32 placings, and has a work of separation of 0.26 J/m² for this one", "InSe ends, before relaxing and in one cell of its face, in Se, In at 1.3 Å", "CdCl₂ ends, before relaxing and in one cell of its face, in Cl, Cd at 1.4 Å, Cl at 2.9 Å"], "other_endings": [], "bonding": "shortest distance across 3.81 Å (Cl–Se, the film's atom first); contacts within 1.17 times their covalent radii and 0.7 Å of both atoms' shortest: none", "structure": {"cell_A": [[4.026, 0.0, 0.0], [-2.013, 3.487, 0.0], [0.0, 0.0, 67.2]], "symbols": "Se In In Se Se In In Se Se In In Se Se In In Se Cl Cd Cl Cl Cd Cl Cl Cd Cl Cl Cd Cl", "substrate_atoms": 16, "positions_from_the_learned_potential_A": [[0.0, 0.01, 7.13], [0.0, 2.33, 8.4], [0.0, 2.32, 11.19], [0.0, 0.0, 12.46], [2.01, 1.16, 15.58], [0.0, 0.0, 16.85], [0.0, 0.0, 19.63], [2.01, 1.16, 20.9], [0.0, 0.0, 24.02], [0.0, 2.32, 25.29], [0.0, 2.32, 28.08], [0.0, 0.0, 29.35], [2.01, 1.16, 32.47], [0.0, 0.0, 33.74], [2.0, 3.48, 36.53], [2.01, 1.15, 37.78], [0.01, 2.3, 60.07], [2.03, 1.14, 58.72], [-2.0, 3.47, 57.38], [2.03, 1.14, 54.5], [-2.0, 3.47, 53.16], [0.02, 2.3, 51.81], [-2.0, 3.46, 49.0], [0.02, 2.3, 47.66], [2.03, 1.14, 46.32], [0.01, 2.31, 43.47], [2.02, 1.15, 42.16], [-2.0, 3.47, 40.8]], "relaxed_positions_A": [[0.0, 0.01, 7.13], [0.0, 2.33, 8.4], [0.0, 2.32, 11.19], [0.0, 0.0, 12.46], [2.01, 1.16, 15.58], [0.0, 0.0, 16.85], [0.0, 0.0, 19.63], [2.01, 1.16, 20.9], [0.0, 0.0, 24.02], [0.0, 2.32, 25.29], [0.0, 2.32, 28.08], [0.0, 0.0, 29.35], [2.01, 1.16, 32.47], [-0.0, -0.0, 33.73], [2.01, 3.48, 36.52], [2.01, 1.16, 37.78], [0.01, 2.31, 60.07], [2.03, 1.14, 58.72], [-2.0, 3.47, 57.38], [2.03, 1.14, 54.5], [-2.0, 3.47, 53.15], [0.02, 2.31, 51.81], [-2.0, 3.47, 49.0], [0.02, 2.31, 47.66], [2.03, 1.14, 46.31], [0.01, 2.31, 43.47], [2.02, 1.15, 42.14], [-2.0, 3.47, 40.81]], "largest_force_eV_per_A": 0.021}, "run_times": ["structure search with the learned potential PET-MAD and D3 (28 atoms): 105 s on 16 vCPUs (Intel Xeon).", "r²SCAN+rVV10 potentials and edges of a bulk crystal in our DFT code, 2 runs (3 to 8 atoms): 5 to 7 s each on 16 vCPUs (AMD EPYC).", "HSE06 band edges of a bulk crystal in our DFT code, 2 runs (3 to 8 atoms): 5 to 10 s each on 16 vCPUs (AMD EPYC).", "r²SCAN+rVV10 relaxation of a slab in our DFT code, 3 runs (12 to 28 atoms): 25 to 85 s each on 16 vCPUs (AMD EPYC).", "r²SCAN+rVV10 single point of a slab in our DFT code, 3 runs (12 to 28 atoms): 8 to 46 s each on 16 vCPUs (AMD EPYC)."]}